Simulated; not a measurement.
{"formula": "FrTl3Cl8", "space_group": "P-3m1", "property": "Bader charges", "method": {"name": "r²SCAN+rVV10, with Bader's analysis of the density", "program": "our DFT code", "known_error": "In our tests on over 100 crystals, our DFT code's and VASP's mean charges of an element differed by 0.01 e in the median, and by about 0.3 e at most, in perchlorates, where our DFT code's match a calculation with all the electrons."}, "notes": ["Sites are numbered by element in the order of the structure's list, and are given only where an element's atoms differ by 0.05 e or more.", "A Bader charge is not an oxidation state: in a salt it's usually smaller, and in an alloy it also counts how the atoms share the space.", "Our own script averages the atoms' charges, and gives any maximum of the density on a bond between two like atoms of a non-metal or metalloid to those atoms.", "The values leave out spin–orbit coupling.", "The remaining notes are on the crystal's structure and ground state.", "Nearly all the compounds of Fr from which the hull is built are copies of like elements' compounds, so a missing competing phase is likelier than usual.", "The gap of a halide in r²SCAN+rVV10 is typically 25 to 35% too narrow, by our tests."], "structure": {"cell": {"a": 7.572, "c": 10.441}, "sites": [["Fr", "1a", 0, 0, 0], ["Tl", "1b", 0, 0, 0.5], ["Tl", "2d", "1/3", "2/3", 0.1925], ["Cl", "2d", "1/3", "2/3", 0.9597], ["Cl", "6i", 0.1592, 0.8408, 0.2776]], "relaxed_in": "r²SCAN+rVV10", "starting_structure": "a guess, made by putting other elements into another crystal's structure, with its cell estimated from like compounds, by learned potentials and a fit to DFT's volumes"}, "values": {"mean_charges_e": {"Fr": 0.9, "Tl": 1.16, "Cl": -0.55}, "charges_of_unlike_sites_e": {"Tl1": 0.83, "Tl2": 1.33}, "mean_basin_volumes_Å3": {"Fr": 46.5, "Tl": 25.9, "Cl": 36.5}}, "ground_state": {"method": "r²SCAN+rVV10", "program": "our DFT code", "energy_above_hull_meV_per_atom": 108, "magnetic_order": "none"}, "notes_on_the_results": {"notes": ["The basins leave out 20% of the cell, where the density is under 0.001 electrons per bohr³."]}, "run_times": {"this_property": ["Our DFT code, r²SCAN+rVV10 single point with Bader charges (12 atoms, 100 k-points): 63 s on 4 vCPUs (Intel Xeon)."]}}